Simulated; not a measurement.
{"what": "One Cl atom of 25 eV hits bare Si(100), with buckled dimers (p(2×2)), along the normal, as an ion from a plasma would", "aimed_at": "a point 0.1 Å from the highest Si atom", "series": "Other records change one of the energy, the projectile, the angle, the aim and the surface.", "method": "Born–Oppenheimer dynamics on r²SCAN forces from plane-wave PAW DFT in VASP, at a cutoff of 400 eV, with the PAW files Si_GW, H_GW and Cl_h, the Γ point, Gaussian smearing of 0.08 eV and no dipole correction. Our script moved the atoms by velocity Verlet, with a varying time step. The slab was relaxed in r²SCAN, to forces of 0.04 eV/Å, and starts at rest, with no thermal or zero-point motion. The Cl arrives as a neutral atom with 25 eV far from the surface, and stands for an ion that has been neutralised on its way in. It starts spin-polarised, and the total spin is free to change. The atoms at the slab's back are on weak springs, with friction and a mass of at least 16 daltons, so that they take up the shock as a deep solid would. Atoms over 6.1 Å to the side of the first contact have a weaker friction, which takes up what would have spread sideways, unless the projectile has touched them or they're off their sites. Spin-polarised states are tried as atoms come loose. They're also tried every 70 steps while a bond is broken. If a trial's state is lower, and the atom or group that gains the moment is loose, that gets the difference back as motion, having been pulled back by too high a state. Otherwise the difference is lost. Whatever comes clear of the slab is taken out of the cell, and its energy is corrected for the rest of its way by calculating it and the slab apart. The run ends 60 fs after the last atom had 1 eV or was on its way out, or at a limit of time or steps. It goes on for up to 510 fs after the hardest collision while a halogen, or a projectile heavier than He, is driven in and most of the energy is potential, since it may then rebound. If a bond has changed, an atom other than H is over 2 Å from its place, or the slab has gained or lost an atom, it's then relaxed with its back held, which is a sudden quench. Any fall to another spin state that VASP made by itself, between trials, counts in the total's error.", "surface": "The slab was cut from the bulk crystal, with 7 atomic layers and an H-capped back. The lowest 2 layers and their H are held. The p(2×2) buckling stands in for the real face's closely related c(4×2). For this impact it was repeated sideways, to 2 times the area and thickened by 2.7 Å of its crystal. The cell is Si₁₄₄H₃₂, over 236 Å², and 11.9 Å thick. Here only 64 atoms count as its back, and the rest are free.", "known_errors": "This is one trajectory, and no yield or mean. The first collision changes smoothly with the aim and the energy, but what leaves and what damage stays can change wholly with a shift of a few tenths of an Å, as a real surface's vibrations would bring. The surface is undamaged, where one under a plasma is soon disordered. The electrons stay in their ground state, so an ion's neutralisation energy and any heating of the electrons are left out. Along the part of its path that lies no more than 1 Å outside the slab, Lindhard and Scharff's formula puts the projectile's loss to them at 0.2 eV (under 1% of its energy), which is only a rough guide for so slow an atom. The usual cells' sizes and frictions were tested with the learned potential NEP89 and a ZBL repulsion, on 780 impacts of Ar at 25 to 75 eV on 13 surfaces, against cells of about 800 to 1,500 atoms, which for the amorphous ones were wider but no deeper. The projectile's fate was the same in 97%, and the energy that it kept differed by a mean 0.4% of the impact's. Where either cell lost an atom off its top, both lost as many in about 70%. The counts of broken bonds differed by 28% of their mean. This sort of impact hasn't been checked against measurements.", "depths": "Depths count down from the host's top, which is the highest atom of its own elements in the slab at rest, outside any loose molecule, and are negative above that. Bonds are judged by distance.", "first_atoms_near_the_line_of_flight_in_r²SCAN": [{"atom": "Si", "depth_Å": 0.01, "off_the_line_by_Å": 0.1, "bonded_to": "3 Si", "its_shortest_bond_Å": 2.32}, {"atom": "Si", "depth_Å": 1.45, "off_the_line_by_Å": 1.82, "bonded_to": "4 Si", "its_shortest_bond_Å": 2.33}, {"atom": "Si", "depth_Å": 1.45, "off_the_line_by_Å": 1.99, "bonded_to": "4 Si", "its_shortest_bond_Å": 2.33}, {"atom": "Si", "depth_Å": 4.31, "off_the_line_by_Å": 1.22, "bonded_to": "4 Si", "its_shortest_bond_Å": 2.33}], "outcome_in_r²SCAN": "The Cl stays, and once relaxed lies 0.1 Å beneath the host's top, bonded to 1 Si (2.12 Å). Nothing leaves within 403 fs. Once relaxed, atoms of the slab that have moved by over 1 Å: 7 Si (the deepest began 5.5 Å beneath the host's top), of which 2 took a like atom's place. The furthest move is 4.48 Å. Bonds between its remaining atoms that are broken: 13 Si–Si. New ones: 17 Si–Si (2.31 to 2.67 Å).", "the_trajectory_in_r²SCAN": {"fs": 403, "steps": 206, "the_projectile's_greatest_depth_Å": 0.72, "its_closest_approaches_Å": {"Si": 1.39}, "greatest_kinetic_energy_of_one_of_the_slab's_atoms_eV": {"Si": {"in_the_trajectory": 25.57, "from_a_head-on_collision_of_two_free_atoms": 24.66}}, "where_the_energy_is_at_the_end_eV": {"the_motion_of_all_that_left": 0.0, "the_motion_of_all_that_stayed": 7.35, "potential_energy": 10.13, "taken_up_by_friction": 7.31, "lost_by_the_total's_error": 0.21}, "some_steps": {"columns": ["fs", "the projectile's depth, Å", "its kinetic energy, eV", "its nearest atom, Å", "the slab's kinetic energy, eV", "the potential energy, eV"], "rows": [[0.8, -3.76, 25.74, "Si 3.77", 0.0, -0.74], [6.1, -3.13, 26.31, "Si 3.14", 0.0, -1.31], [11.3, -2.5, 27.56, "Si 2.50", 0.02, -2.57], [16.4, -1.87, 27.96, "Si 1.86", 0.05, -3.02], [22.2, -1.26, 8.41, "Si 1.39", 7.28, 9.45], [23.3, -1.19, 4.24, "Si 1.42", 13.09, 7.7], [64.4, -0.67, 0.55, "Si 2.87", 13.73, 10.6], [93.5, -0.1, 1.21, "Si 2.28", 9.76, 13.88], [169.3, 0.65, 0.16, "Si 2.26", 7.5, 15.37], [253.2, 0.42, 0.3, "Si 2.08", 7.97, 12.21], [295.9, 0.0, 0.26, "Si 2.18", 8.18, 11.07], [379.3, -0.33, 0.03, "Si 2.11", 6.26, 11.68]]}}, "the_hardest_collision": {"about": "The step with the greatest force on the projectile, before anything had left. Its potential energy counts from the slab at rest and the projectile far away, and is a single point in each method on r²SCAN's structures. ", "fs": 22.2, "depth_Å": -1.26, "nearest_atom": "Si", "distance_Å": 1.39, "r²SCAN_force_eV_per_Å": 67.1, "the_projectile's_kinetic_energy_eV": 8.41, "potential_energy_eV": {"r²SCAN": 9.44, "r²SCAN+rVV10": 9.34, "PBEsol": 9.13, "RPBE": 10.11}, "the_methods'_spread": "0.98 eV, which is 4% of the impact's energy"}, "afterwards": {"about": "The slab was relaxed in r²SCAN to forces of 0.06 eV/Å, which can leave a few tenths of an eV of strain. The lasting energy is that of this slab over the untouched slab's and the free projectile's. The other methods' are single points on r²SCAN's structures. One k-point couples the damage to its periodic images, so each method's value includes +1.06 eV, by which a shifted 2×2 mesh changes r²SCAN's on the same structures.", "lasting_energy_eV (negative is downhill)": {"r²SCAN": 4.72, "r²SCAN+rVV10": 4.53, "PBEsol": 2.95, "RPBE": 4.25}, "methods_on_its_sign": "they agree", "starting_places_with_no_like_atom_within_1_Å": "5 Si", "net_moment_before_and_after_μB": [0.0, 1.0], "the_projectile's_place": "-0.79 0.11 -0.05", "the_furthest_moves_of_over_1_Å": ["Si from -0.09 -0.03 -0.01 to 0.58 -0.73 -4.38", "Si from 2.19 -2.32 -5.55 to 4.81 -4.94 -7.95", "Si from 0.79 -0.92 -4.31 to 2.09 -2.22 -5.52", "Si from 1.47 -1.60 -0.71 to 2.64 -2.78 -0.44", "Si from -4.64 4.51 -4.31 to -4.28 4.16 -3.03", "Si from -1.93 1.80 -4.08 to -2.63 2.52 -3.43", "Si from -3.24 3.11 -5.55 to -2.50 2.38 -5.71"]}, "starting_structure": {"about": "36 atoms at and beneath the first contact, relaxed in r²SCAN. All places are in Cartesian Å, with x and y from the aim, and z from the host's top. The line of flight crosses x = y = 0 at z = -0.01.", "cell": [[10.872, 10.872, 0.0], [-10.872, 10.872, 0.0], [0.0, 0.0, 25.9]], "r²SCAN_gap_on_these_k-points_eV": 0.43, "atoms": ["Si 4.44 0.87 0.00", "Si -1.00 -4.56 0.00", "Si -1.00 6.31 0.00", "Si -6.43 0.87 0.00", "Si -0.09 -0.03 -0.01", "Si -3.97 3.84 -0.70", "Si 1.47 -1.60 -0.71", "Si 2.88 2.43 -0.71", "Si -2.56 -3.00 -0.71", "Si 0.66 -3.66 -1.43", "Si -4.78 1.78 -1.43", "Si 6.10 1.78 -1.43", "Si 3.53 -0.79 -1.44", "Si -1.91 4.65 -1.43", "Si -1.91 -6.22 -1.43", "Si 0.82 1.62 -1.45", "Si -1.75 -0.95 -1.45", "Si 3.69 4.49 -1.45", "Si -4.62 -3.81 -1.45", "Si -0.55 3.14 -2.67", "Si -3.26 0.42 -2.67", "Si 4.89 -2.30 -2.68", "Si 2.17 -5.02 -2.67", "Si 2.18 0.41 -2.98", "Si -0.54 -2.30 -2.98", "Si 4.90 3.13 -2.98", "Si -3.26 -5.02 -2.98", "Si -1.93 1.80 -4.08", "Si 0.84 4.47 -4.08", "Si -4.60 -0.96 -4.08", "Si 3.51 -3.64 -4.08", "Si 0.79 -0.92 -4.31", "Si 3.55 1.75 -4.31", "Si -1.88 -3.68 -4.31", "Si -0.60 0.47 -5.55", "Si 2.19 -2.32 -5.55"]}, "run_times": ["r²SCAN relaxation in VASP (176 atoms): 1,310 s on 32 vCPUs (Intel Xeon).", "single points of a free atom or molecule in VASP, in several spin states (r²SCAN) (1 atoms): 28 s on 16 vCPUs (AMD EPYC).", "a leg of a r²SCAN trajectory in VASP, 6 runs (177 atoms): 2,592 to 7,547 s each on 32 vCPUs (AMD EPYC, Intel Xeon).", "r²SCAN relaxation in VASP, after an impact (177 atoms): 2,903 s on 32 vCPUs (AMD EPYC).", "single points in VASP (r²SCAN, r²SCAN+rVV10, PBEsol, RPBE), 3 runs (176 to 177 atoms): 286 to 941 s each on 32 vCPUs (AMD EPYC, Intel Xeon).", "single points of a free atom or molecule in VASP, in several spin states (r²SCAN, r²SCAN+rVV10, PBEsol, RPBE) (1 atoms): 68 s on 16 vCPUs (AMD EPYC).", "single point in VASP (r²SCAN), 2 runs (176 to 177 atoms): 540 to 920 s each on 32 vCPUs (Intel Xeon).", "r²SCAN single point in VASP, with Bader's charges by critic2 (176 atoms): 283 s on 32 vCPUs (AMD EPYC)."]}